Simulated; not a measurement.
{"material": "Fm-3m CaF₂(111) on R-3 SbI₃(0001)", "family": "junctions of semiconductors and insulators", "design": {"substrate": "SbI3", "film": "CaF2", "fit": 1}, "method": "One abrupt interface between two stoichiometric slabs in vacuum, at 0 K, with the film strained to the substrate. Indices are on the axes of each space group's standard setting. Each crystal was relaxed beforehand in r²SCAN+rVV10 in VASP. The learned potential PET-MAD ranked its faces and endings, and with D3 chose the arrangement, and but for magnetic metals and some other magnets set the film's thinning and inner displacements and each slab's far face, which DFT holds as they are. r²SCAN+rVV10 in our DFT code (PAW, 480 eV, dipole correction) relaxed up to 6 Å on each side of the interface, and the same atoms of each slab alone, for up to three pairs of endings. The values are those of the pair with the highest work of separation less the cost of its two cuts, which is the potential's less what the bare slabs gain in DFT. Band edges are those of the unstrained bulk crystals in HSE06, plus any spin–orbit shift from r²SCAN in VASP, lined up by the atoms' potentials in each slab's middle, and followed to the interface along any field there.", "check_against_measurements": {"summary": "The valence offsets were compared with published measurements on 103 pairs, whatever face was measured, and the conduction offsets on 40, many of them derived from measured gaps. They were 0.91 and 0.93 eV off (root mean square). Half of the valence offsets were within 0.38 eV, but 19 missed by over 1 eV, and the worst by 3.9 eV. Sorted afterwards, those with a face that is said to be made neutral by a partly filled plane, or with a warning of a field, did no better than predicting no change, and those with a gap of over 6 eV were about 1.2 eV off. The work and the dipole are unchecked. About a fifth of the library was added after this comparison: most of its magnets, ordered alloys and semimetals, every crystal of over 24 atoms, and those with Pr, Nd or a noble gas.", "properties": {"valence offset": {"bar": "missed, with a mean error in a change of 0.92 eV, against a bar of 0.35 and 1.76 for predicting no change", "least_change_taken_as_resolved": "0.95 eV"}, "conduction offset": {"bar": "missed, with a mean error in a change of 0.70 eV, against a bar of 0.35 and 1.42 for predicting no change", "least_change_taken_as_resolved": "0.95 eV"}}}, "known_limit": "Our DFT code often warns that a k-mesh, which is shifted off Γ, lacks the crystal's symmetry. For 107 bulk crystals with that warning, the HSE06 gaps were within 0.1 eV of VASP's. Its effect on the slabs is untested.", "warnings": ["Nothing tests how far the two crystals would react in time, or whether this interface could be grown. Other faces, endings or oxygen contents can give very different values."], "substrate": {"formula": "SbI3", "space_group": "R-3", "lattice_lengths_A": [7.431, 7.431, 20.74], "face": "(0001)", "cells_in_the_ending": 1, "outer_planes_before_relaxing": "I₃, Sb₂ at 1.8 Å", "on_the_relaxed_bare_face": "each element's outermost atom lies at a depth of 0.0 Å for I and 1.7 Å for Sb", "hse06_gap_eV": 2.19, "r2scan_rvv10_gap_without_spin_orbit_coupling_eV": 2.27, "spin_orbit_coupling_included": true, "bare_ionisation_energy_eV": 6.25, "bare_electron_affinity_eV": 4.06}, "film": {"formula": "CaF2", "space_group": "Fm-3m", "lattice_lengths_A": [5.427, 5.427, 5.427], "face": "(111)", "cells_in_the_ending": 1, "outer_planes_before_relaxing": "F, Ca at 0.8 Å, F at 1.6 Å", "on_the_relaxed_bare_face": "each element's outermost atom lies at a depth of 0.0 Å for F and 0.9 Å for Ca", "note": "The lattice lengths are the unstrained crystal's, and the bare levels the strained film's.", "hse06_gap_eV": 9.49, "r2scan_rvv10_gap_without_spin_orbit_coupling_eV": 7.94, "spin_orbit_coupling_included": false, "bare_ionisation_energy_eV": 9.89, "bare_electron_affinity_eV": 0.4}, "fit": "4 cells of CaF₂(111) on 1 of SbI₃(0001), with [1-10] along [1-210], in 47.8 Å² and 96 atoms; the film is strained by −3.2% and −3.2% in the plane and +3.4% along its normal", "values": {"valence_offset_eV": -3.57, "conduction_offset_eV": 3.73, "work_of_separation_J_per_m2": 0.21, "shortest_distance_across_A": 3.21, "interface_dipole_eV": 0.08, "alignment": "straddling (type I), with the lower conduction edge in SbI₃ and the higher valence edge in SbI₃"}, "standard_errors": {}, "definitions": {"valence_offset_eV": "The film's valence edge less the substrate's.", "conduction_offset_eV": "The film's conduction edge less the substrate's.", "work_of_separation_J_per_m2": "The energy to part the interface into two relaxed slabs, with the film still strained.", "shortest_distance_across_A": "The shortest distance between an atom of the substrate and one of the film.", "interface_dipole_eV": "How far joining raises the film's levels against the substrate's, from where a common vacuum level puts them."}, "search": ["the learned potential PET-MAD, with D3's dispersion, relaxed 32 placings, and has a work of separation of 0.22 J/m² for this one", "SbI₃ ends, before relaxing and in one cell of its face, in I₃, Sb₂ at 1.8 Å", "CaF₂ ends, before relaxing and in one cell of its face, in F, Ca at 0.8 Å, F at 1.6 Å"], "other_endings": [], "bonding": "shortest distance across 3.21 Å (F–I, the film's atom first); contacts within 1.17 times their covalent radii and 0.7 Å of both atoms' shortest: none", "structure": {"cell_A": [[7.431, 0.0, 0.0], [-3.716, 6.436, 0.0], [0.0, 0.0, 51.2]], "symbols": "I I I Sb Sb I I I I I I Sb Sb I I I I I I Sb Sb I I I F Ca F F Ca F F Ca F F Ca F F Ca F F Ca F F Ca F F Ca F F Ca F F Ca F F Ca F F Ca F F Ca F F Ca F F Ca F F Ca F F Ca F F Ca F F Ca F F Ca F F Ca F F Ca F F Ca F F Ca F", "substrate_atoms": 24, "positions_from_the_learned_potential_A": [[1.22, 2.16, 6.54], [-2.45, 4.31, 6.54], [1.24, 6.41, 6.54], [0.0, 4.29, 8.28], [0.01, 0.0, 8.32], [-1.21, 2.13, 10.06], [-1.26, 6.42, 10.07], [2.48, 4.32, 10.06], [4.92, 0.02, 13.4], [1.28, 2.16, 13.4], [4.95, 4.25, 13.4], [3.72, 2.15, 15.15], [-0.0, 4.29, 15.21], [-1.2, 6.41, 16.95], [2.44, 4.27, 16.95], [-1.24, 2.19, 16.95], [-2.47, 4.33, 20.27], [1.29, 6.42, 20.28], [1.22, 2.12, 20.27], [0.01, 0.0, 21.97], [3.73, 2.15, 22.11], [2.54, 4.24, 23.81], [6.14, 2.13, 23.81], [2.5, 0.06, 23.8], [5.61, 1.08, 44.66], [1.9, 5.36, 43.79], [0.04, 0.0, 42.95], [1.9, 5.37, 41.4], [0.04, 0.0, 40.57], [5.61, 1.07, 39.73], [0.04, 0.0, 38.16], [5.61, 1.08, 37.32], [1.9, 5.37, 36.49], [5.61, 1.08, 34.92], [1.9, 5.37, 34.08], [0.04, 0.0, 33.25], [1.9, 5.37, 31.67], [0.04, 0.0, 30.84], [5.62, 1.07, 29.99], [0.05, 0.0, 28.43], [5.62, 1.08, 27.61], [1.88, 5.38, 26.74], [1.9, 1.08, 44.66], [-1.82, 5.36, 43.79], [3.76, 0.0, 42.95], [-1.82, 5.37, 41.4], [3.75, 0.0, 40.57], [1.9, 1.07, 39.73], [3.76, 0.0, 38.16], [1.9, 1.08, 37.32], [-1.82, 5.37, 36.49], [1.9, 1.08, 34.92], [-1.82, 5.37, 34.08], [3.76, 0.0, 33.25], [-1.82, 5.37, 31.67], [3.76, 0.01, 30.85], [1.9, 1.08, 29.99], [3.76, 0.01, 28.44], [1.91, 1.07, 27.6], [-1.82, 5.34, 26.73], [3.76, 4.29, 44.66], [3.76, 2.15, 43.79], [-1.82, 3.22, 42.95], [3.76, 2.15, 41.4], [-1.82, 3.22, 40.57], [3.76, 4.29, 39.73], [-1.82, 3.22, 38.16], [3.76, 4.29, 37.32], [3.76, 2.15, 36.49], [3.76, 4.29, 34.92], [3.76, 2.15, 34.08], [-1.82, 3.22, 33.25], [3.76, 2.15, 31.67], [-1.82, 3.22, 30.85], [3.76, 4.3, 29.99], [-1.82, 3.22, 28.44], [3.75, 4.29, 27.61], [3.76, 2.15, 26.71], [0.04, 4.29, 44.66], [0.04, 2.15, 43.79], [1.9, 3.22, 42.95], [0.04, 2.15, 41.4], [1.9, 3.22, 40.57], [0.04, 4.29, 39.73], [1.9, 3.22, 38.16], [0.04, 4.29, 37.32], [0.04, 2.15, 36.49], [0.04, 4.29, 34.92], [0.04, 2.15, 34.08], [1.9, 3.22, 33.25], [0.04, 2.15, 31.67], [1.9, 3.22, 30.85], [0.04, 4.29, 30.0], [1.91, 3.22, 28.44], [0.04, 4.29, 27.64], [0.06, 2.16, 26.73]], "relaxed_positions_A": [[1.22, 2.16, 6.54], [-2.45, 4.31, 6.54], [1.24, 6.41, 6.54], [0.0, 4.29, 8.28], [0.01, 0.0, 8.32], [-1.21, 2.13, 10.06], [-1.26, 6.42, 10.07], [2.48, 4.32, 10.06], [4.92, 0.02, 13.4], [1.28, 2.16, 13.4], [4.95, 4.25, 13.4], [3.72, 2.15, 15.15], [0.0, 4.29, 15.21], [-1.2, 6.41, 16.95], [2.44, 4.27, 16.95], [-1.24, 2.19, 16.95], [-2.47, 4.34, 20.28], [1.3, 6.42, 20.28], [1.22, 2.12, 20.28], [0.02, -0.0, 21.95], [3.73, 2.15, 22.15], [2.56, 4.24, 23.85], [6.13, 2.11, 23.85], [2.5, 0.08, 23.85], [5.62, 1.08, 44.64], [1.9, 5.36, 43.77], [0.04, 0.0, 42.92], [1.9, 5.37, 41.38], [0.04, 0.0, 40.55], [5.62, 1.08, 39.7], [0.04, 0.0, 38.13], [5.61, 1.08, 37.3], [1.9, 5.37, 36.46], [5.61, 1.08, 34.89], [1.9, 5.37, 34.06], [0.04, 0.0, 33.22], [1.9, 5.37, 31.66], [0.04, 0.0, 30.82], [5.62, 1.07, 29.99], [0.04, 0.0, 28.44], [5.61, 1.08, 27.6], [1.88, 5.38, 26.77], [1.9, 1.08, 44.64], [-1.82, 5.36, 43.77], [3.76, 0.0, 42.92], [-1.82, 5.37, 41.38], [3.76, 0.0, 40.55], [1.9, 1.08, 39.7], [3.76, 0.0, 38.13], [1.9, 1.08, 37.3], [-1.82, 5.37, 36.46], [1.9, 1.08, 34.89], [-1.82, 5.37, 34.06], [3.76, 0.0, 33.22], [-1.82, 5.37, 31.66], [3.76, 0.01, 30.83], [1.9, 1.08, 29.99], [3.75, 0.01, 28.45], [1.9, 1.07, 27.6], [-1.82, 5.34, 26.77], [3.76, 4.3, 44.64], [3.76, 2.15, 43.77], [-1.82, 3.22, 42.92], [3.76, 2.15, 41.38], [-1.82, 3.22, 40.55], [3.76, 4.29, 39.7], [-1.82, 3.22, 38.13], [3.76, 4.29, 37.3], [3.76, 2.15, 36.46], [3.76, 4.29, 34.89], [3.76, 2.15, 34.06], [-1.82, 3.22, 33.22], [3.76, 2.15, 31.66], [-1.82, 3.22, 30.83], [3.76, 4.3, 29.99], [-1.82, 3.22, 28.45], [3.75, 4.29, 27.6], [3.76, 2.15, 26.75], [0.04, 4.3, 44.64], [0.04, 2.15, 43.77], [1.9, 3.22, 42.92], [0.04, 2.15, 41.38], [1.9, 3.22, 40.55], [0.04, 4.29, 39.7], [1.9, 3.22, 38.13], [0.04, 4.29, 37.3], [0.04, 2.15, 36.46], [0.04, 4.29, 34.89], [0.04, 2.15, 34.06], [1.9, 3.22, 33.22], [0.04, 2.15, 31.66], [1.9, 3.22, 30.83], [0.04, 4.29, 30.0], [1.9, 3.22, 28.45], [0.04, 4.29, 27.63], [0.06, 2.16, 26.77]], "largest_force_eV_per_A": 0.042}, "notes_on_the_results": {"warnings": ["In the slab of CaF₂, the elements' potentials have shifted from the bulk's by amounts that differ by 0.28 eV, and their mean places its edges."]}, "run_times": ["structure search with the learned potential PET-MAD and D3 (96 atoms): 149 s on 16 vCPUs (Intel Xeon).", "r²SCAN+rVV10 potentials and edges of a bulk crystal in our DFT code, 2 runs (3 to 8 atoms): 7 to 9 s each on 16 vCPUs (AMD EPYC, Intel Xeon).", "HSE06 band edges of a bulk crystal in our DFT code, 2 runs (3 to 8 atoms): 5 to 41 s each on 16 vCPUs (Intel Xeon).", "r²SCAN+rVV10 relaxation of a slab in our DFT code, 3 runs (24 to 96 atoms): 31 to 703 s each on 16 vCPUs (AMD EPYC, Intel Xeon).", "r²SCAN+rVV10 single point of a slab in our DFT code, 3 runs (24 to 96 atoms): 21 to 121 s each on 16 vCPUs (AMD EPYC)."]}